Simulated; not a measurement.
{"formula": "Sc5Al2Te2", "space_group": "Cmce", "property": "orbital make-up of the electronic states", "method": {"name": "r²SCAN, with Löwdin's projections of the states", "program": "our DFT code", "known_error": "In our tests on 61 crystals, our DFT code and VASP agreed within 0.05 eV on a centre and 1 point on a share nine times in ten, but another choice of orbitals often changes a share by 10 to 60% of itself, and typically moves a centre by 0.1 eV, or by 0.3 for an early metal's d and 0.7 for a metal's p."}, "notes": ["Our DFT code projects the states on free atoms' orbitals, made orthogonal by Löwdin's method, and our own script averages over energy, so counts and shares are approximate.", "A shell's centre is the mean energy of the middle 80% of its filled states, over all its element's atoms, and its marks are the means around their 10% and 90% points. Its count includes its share of the bonds, so a formally empty shell has one too.", "Energies are from the Fermi level, and states are counted down to −17 eV. A shell may have gaps between its marks, so its centre is a mean and needn't be a level. Weight in a distant band can pull a mark far out, and the centre too.", "Densities of states are of both spins, and are converged to about 5%, except beside narrow peaks and in dips. Those at the Fermi level are averaged over about 0.1 eV, so beside a steep edge they take in its tail.", "The rest of the states lies in shells that aren't named, such as most elements' outer s, or in no orbital, as between the atoms. Most metals' empty p shells aren't projected on, so their neighbours' counts and shares take in part of that weight.", "The d shell of Sc is wide enough to take in part of the neighbours' states, so its weight in the filled states and at the Fermi level can be too high.", "These states are calculated without spin–orbit coupling, which would split Te 5p.", "The remaining notes are on the crystal's structure and ground state.", "r²SCAN can give a metal moments that are too large, or that the real one lacks, and can choose the wrong order."], "values": {"filled_shells": {"Sc 3d": {"electrons_per_atom": 1.9, "centre_eV": -1.7, "lower_mark_eV": -5.0, "upper_mark_eV": -0.1}, "Al 3p": {"electrons_per_atom": 2.7, "centre_eV": -1.91, "lower_mark_eV": -5.0, "upper_mark_eV": -0.8}, "Te 5s": {"electrons_per_atom": 1.7, "centre_eV": -12.56, "lower_mark_eV": -13.0, "upper_mark_eV": -11.2}, "Te 5p": {"electrons_per_atom": 4.6, "centre_eV": -4.26, "lower_mark_eV": -5.5, "upper_mark_eV": -2.7}}, "states_at_the_fermi_level_per_eV_per_atom": 0.85, "mean_states_per_eV_per_atom_in_ranges_from_the_fermi_level": {"−1.5 to 0 eV": 0.65, "−0.3 to 0 eV": 0.79, "0 to 0.3 eV": 0.8, "0 to 1.5 eV": 0.83}, "shares_at_the_fermi_level_percent": {"Sc 3d": 84, "Al 3p": 5, "Te 5p": 1, "the rest": 9}, "states_at_the_fermi_level_per_eV_per_atom_of_its_element": {"Sc 3d": 1.29, "Al 3p": 0.21, "Te 5s": 0.007, "Te 5p": 0.048}}, "structure": {"cell": {"a": 14.62, "b": 7.487, "c": 7.497}, "sites": [["Sc", "4a", 0, 0, 0], ["Sc", "16g", 0.1276, 0.1666, 0.3321], ["Al", "8f", 0, 0.1279, 0.6255], ["Te", "8d", 0.2054, 0, 0]], "relaxed_in": "r²SCAN", "starting_structure": "a guess, made by putting other elements into another crystal's structure, and relaxing or resizing it with learned potentials"}, "ground_state": {"method": "r²SCAN", "program": "our DFT code", "energy_above_hull_meV_per_atom": 0, "magnetic_order": "ferromagnetic"}, "notes_on_the_results": {"notes": ["Within 1.5 eV of the Fermi level the density of states, per eV and atom and averaged over about 0.1 eV, is highest (1.11) at −0.95 eV. It stays above half of that from −1.23 to −0.73 eV. Within 1.5 eV of the Fermi level it is lowest (0.23) at −0.55 eV."]}, "run_times": {"this_property": ["Our DFT code, r²SCAN single point with density of states (18 atoms, 180 k-points, 900-point k-mesh for the density of states, spin-polarised): 1.9 min on 16 vCPUs (AMD EPYC)."]}}